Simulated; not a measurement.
{"formula": "SrNi2S3", "space_group": "P4_12_12", "property": "effective masses", "method": {"name": "r²SCAN without spin–orbit coupling or phonons, as the bare bands' conductivity masses, averaged over each edge's carriers at 300 K", "program": "The DFT code and BoltzTraP2 26.3.1", "known_error": "We have no test on the edges of a gap that may lie between d levels, whose masses depend strongly on the functional."}, "notes": ["A carrier's mass is the harmonic mean over directions.", "The distance to the next band is the least at one k-point, among the states within 0.1 eV of the edge.", "Coordinates of k are in the reciprocal axes of the conventional cell."], "caution": "Some of these results are doubtful; see the notes after them.", "structure": {"cell": {"a": 6.4, "c": 11.767}, "sites": [["Sr", "4a", 0.2028, 0.2028, 0], ["Ni", "8b", 0.0021, 0.2502, 0.3754], ["S", "4a", 0.7475, 0.7475, 0], ["S", "8b", 0.1927, 0.2516, 0.7476]], "relaxed_in": "r²SCAN", "starting_structure": "a guess, made by putting other elements into a known structure and scaling its cell"}, "values": {"electron_mass_mₑ": 1.2, "electron_masses_by_direction_mₑ": {"in the ab plane": 1.7, "along c": 0.81}, "electron_density_of_states_mass_mₑ": 5.4, "effective_density_of_conduction_states_at_300_K_per_cm3": 3.1e+20, "conduction_bottom_at": "near k = (0.33, 0.28, 0)", "distance_to_the_next_conduction_band_eV": 0.0, "hole_mass_mₑ": 1.8, "hole_masses_by_direction_mₑ": {"in the ab plane": 1.8, "along c": 1.9}, "hole_density_of_states_mass_mₑ": 1.8, "effective_density_of_valence_states_at_300_K_per_cm3": 5.9e+19, "valence_top_at": "Γ", "distance_to_the_next_valence_band_eV": 0.02}, "ground_state": {"method": "r²SCAN", "program": "dft", "energy_above_hull_meV_per_atom": 83, "magnetic_order": "none"}, "notes_on_the_results": {"notes": ["The gap of these bands, 0.64 eV, is well under HSE06's with spin–orbit coupling, 2.14, but HSE06 can overstate the gaps of such compounds, so either may be the nearer.", "The remaining notes are on the crystal's structure and ground state.", "At its size, the gap in r²SCAN is typically 20 to 40% too narrow, by our tests, and can be under half the real one."]}, "run_times": {"this_property": ["r²SCAN single point with band energies, 6 runs (24 atoms, 75 k-points): from 20 s (bands at 24 k-points) to 93 s (bands at 320 k-points) on 16 vCPUs (AMD EPYC), summing to 7.3 min.", "r²SCAN single point with band energies (24 atoms, 75 k-points, bands at 1 k-point): 32 s on 4 vCPUs (AMD EPYC).", "BoltzTraP2, band interpolation and Boltzmann transport (24 atoms, 10 bands, 618 irreducible k-points): 10 s on 4 vCPUs (AMD EPYC).", "Together these used 2.0 vCPU-hours."]}}